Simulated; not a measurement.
{"material": "I4mm BaSrTi₂O₆(100) [perovskite (110)] on Fd-3m MgAl₂O₄(110)", "family": "junctions of semiconductors and insulators", "design": {"substrate": "MgAl2O4", "film": "BaSrTi2O6", "fit": 1}, "method": "One abrupt interface between two stoichiometric slabs in vacuum, at 0 K, with the film strained to the substrate. The bulk runs that line the slabs up are on that build too, but HSE06's edges are from an earlier one, and keep the places that they have there against the middle of r²SCAN+rVV10's gap. Indices are on the axes of each space group's standard setting. Each crystal was relaxed beforehand in r²SCAN+rVV10 in VASP. The learned potential PET-MAD ranked its faces and endings, and with D3 chose the arrangement, and but for magnetic metals and some other magnets set the film's thinning and inner displacements and each slab's far face, which DFT at first holds as they are. On earlier builds of our DFT code (PAW, 480 eV, dipole correction), r²SCAN+rVV10 first relaxed up to 6 Å on each side of the interface, and the same atoms of each slab alone, for up to three pairs of endings. The reported pair is the one that then had the highest work of separation less the cost of its two cuts, which is the potential's less what the bare slabs gain in DFT. Our DFT code's own optimiser moved every atom of the film, in the joined cell and alone, and the substrate's outer layers in the joined cell. The bare substrate stayed as it was. Band edges are those of the unstrained bulk crystals in HSE06, plus any spin–orbit shift, lined up by the atoms' potentials in each slab's middle, and followed to the interface along any field there. The spin–orbit shifts of BaSrTi₂O₆ are from r²SCAN in VASP.", "check_against_measurements": {"summary": "The valence offsets were compared with published measurements on 103 pairs, whatever face was measured, and the conduction offsets on 40, many of them derived from measured gaps. They were 0.91 and 0.93 eV off (root mean square). Half of the valence offsets were within 0.38 eV, but 19 missed by over 1 eV, and the worst by 3.9 eV. Sorted afterwards, those with a face that is said to be made neutral by a partly filled plane, or with a warning of a field, did no better than predicting no change, and those with a gap of over 6 eV were about 1.2 eV off. The work and the dipole are unchecked. About a fifth of the library was added after this comparison: most of its magnets, ordered alloys and semimetals, every crystal of over 24 atoms, and those with Pr, Nd or a noble gas.", "properties": {"valence offset": {"bar": "missed, with a mean error in a change of 0.92 eV, against a bar of 0.35 and 1.76 for predicting no change", "least_change_taken_as_resolved": "0.95 eV"}, "conduction offset": {"bar": "missed, with a mean error in a change of 0.70 eV, against a bar of 0.35 and 1.42 for predicting no change", "least_change_taken_as_resolved": "0.95 eV"}}}, "known_limit": "Our DFT code often warns that a k-mesh, which is shifted off Γ, lacks the crystal's symmetry. For 107 bulk crystals with that warning, the HSE06 gaps were within 0.1 eV of VASP's. Its effect on the slabs is untested.", "warnings": ["BaSrTi₂O₆ is a small ordered cell, which stands for a crystal whose mixed atoms are usually disordered. Its gap and band edges may differ from a random one's by a few tenths of an eV.", "Nothing tests how far the two crystals would react in time, or whether this interface could be grown. Other faces, endings or oxygen contents can give very different values."], "caution": "Some of these results are doubtful; see the notes after them.", "substrate": {"formula": "MgAl2O4", "space_group": "Fd-3m", "lattice_lengths_A": [8.062, 8.062, 8.062], "face": "(110)", "cells_in_the_ending": 1, "outer_planes_before_relaxing": "AlO, O at 0.3 Å, Mg₂Al₂O₄ at 1.6 Å, Al₂O₂ at 2.9 Å (the cut goes through a plane of Al₂O₂, and leaves it partly filled, with AlO)", "on_the_relaxed_bare_face": "each element's outermost atom lies at a depth of 0.0 Å for O, 0.3 Å for Al and 1.2 Å for Mg", "hse06_gap_eV": 7.27, "r2scan_rvv10_gap_without_spin_orbit_coupling_eV": 6.23, "spin_orbit_coupling_included": false, "bare_ionisation_energy_eV": 7.97, "bare_electron_affinity_eV": 0.7}, "film": {"formula": "BaSrTi2O6", "space_group": "I4mm", "lattice_lengths_A": [5.577, 5.577, 7.928], "face": "(100)", "cells_in_the_ending": 1, "outer_planes_before_relaxing": "O₂, BaSrTi₂O₂ at 1.4 Å, O₄ at 2.8 Å (the cut goes through a plane of O₄, and leaves it partly filled, with O₂)", "on_the_relaxed_bare_face": "each element's outermost atom lies at a depth of 0.0 Å for O, 0.9 Å for Ba, 1.1 Å for Sr and 1.1 Å for Ti", "note": "The lattice lengths are the unstrained crystal's, and the bare levels the strained film's.", "hse06_gap_eV": 3.31, "r2scan_rvv10_gap_without_spin_orbit_coupling_eV": 2.23, "spin_orbit_coupling_included": true, "bare_ionisation_energy_eV": 6.86, "bare_electron_affinity_eV": 3.56}, "fit": "1 cell of BaSrTi₂O₆(100) on 1 of MgAl₂O₄(110), with [010] along [1-10], in 46.0 Å² and 168 atoms; the film is strained by +2.2% and +1.7% in the plane, and started at −0.6% along its normal", "values": {"valence_offset_eV": 0.66, "conduction_offset_eV": -3.31, "work_of_separation_J_per_m2": 2.73, "shortest_distance_across_A": 1.82, "interface_dipole_eV": -0.46, "alignment": "straddling (type I), with the lower conduction edge in BaSrTi₂O₆ and the higher valence edge in BaSrTi₂O₆"}, "standard_errors": {}, "definitions": {"valence_offset_eV": "The film's valence edge less the substrate's.", "conduction_offset_eV": "The film's conduction edge less the substrate's.", "work_of_separation_J_per_m2": "The energy to part the interface into two relaxed slabs, with the film still strained.", "shortest_distance_across_A": "The shortest distance between an atom of the substrate and one of the film.", "interface_dipole_eV": "How far joining raises the film's levels against the substrate's, from where a common vacuum level puts them."}, "search": ["the learned potential PET-MAD, with D3's dispersion, relaxed 32 placings, and has a work of separation of 2.85 J/m² for this one", "MgAl₂O₄ ends, before relaxing and in one cell of its face, in AlO, O at 0.3 Å, Mg₂Al₂O₄ at 1.6 Å, Al₂O₂ at 2.9 Å (the cut goes through a plane of Al₂O₂, and leaves it partly filled, with AlO)", "BaSrTi₂O₆ ends, before relaxing and in one cell of its face, in O₂, BaSrTi₂O₂ at 1.4 Å, O₄ at 2.8 Å (the cut goes through a plane of O₄, and leaves it partly filled, with O₂)", "BaSrTi₂O₆'s indices are on its ordered cell's axes, and its (100) is the (110) face of its parent perovskite"], "other_endings": [], "bonding": "shortest distance across 1.82 Å (O–Al, the film's atom first); contacts within 1.17 times their covalent radii and 0.7 Å of both atoms' shortest: O–Al 6.5 per nm² at 1.82–1.90 Å, Ti–O 4.4 per nm² at 1.83–2.04 Å, O–Mg 2.2 per nm² at 1.99 Å, Ba–O 2.2 per nm² at 2.71 Å", "structure": {"cell_A": [[5.7, 0.0, 0.0], [0.0, 8.062, 0.0], [0.0, 0.0, 53.76]], "symbols": "O Al O Mg Mg Al Al O O O O O O Al Al O O Mg Mg Al Al O O O O O O Al Al O O Mg Mg Al Al O O O O O O Al Al O O Mg Mg Al Al O O O O O O Al Al O O Mg Mg Al Al O O O O O O Al Al O O Mg Mg Al Al O O O O O O Al Al O O Mg Mg Al Al O O O O O Al O O O Ba Sr Ti Ti O O O O O O Ba Sr Ti Ti O O O O O O Ba Sr Ti Ti O O O O O O Ba Sr Ti Ti O O O O O O Ba Sr Ti Ti O O O O O O Ba Sr Ti Ti O O O O O O Ba Sr Ti Ti O O O O", "substrate_atoms": 98, "positions_from_the_learned_potential_A": [[3.7, 4.55, 7.31], [3.01, 3.0, 7.64], [2.93, 1.2, 7.51], [2.95, 5.98, 8.51], [5.48, 4.13, 8.56], [1.57, 0.89, 8.79], [4.17, 0.88, 8.93], [4.21, 2.74, 8.97], [4.38, 7.2, 8.83], [1.48, 2.97, 8.57], [1.4, 7.17, 8.72], [2.78, 1.15, 10.13], [0.07, 0.91, 9.85], [0.06, 6.99, 10.0], [2.87, 3.04, 10.28], [2.86, 4.9, 10.26], [0.0, 5.12, 10.23], [0.01, 1.99, 11.51], [2.85, 7.97, 11.62], [4.29, 5.06, 11.55], [1.42, 5.05, 11.54], [1.26, 6.92, 11.54], [1.56, 3.14, 11.57], [4.46, 6.94, 11.56], [4.14, 3.13, 11.62], [5.7, 5.15, 12.82], [2.85, 4.93, 12.82], [2.85, 3.02, 12.98], [5.7, 7.05, 12.98], [0.0, 0.9, 13.13], [2.85, 1.12, 13.13], [2.85, 6.05, 14.4], [5.7, 4.03, 14.4], [1.43, 1.01, 14.4], [4.28, 1.01, 14.4], [4.12, 2.91, 14.4], [4.43, 7.16, 14.4], [1.58, 2.91, 14.4], [1.27, 7.16, 14.4], [2.85, 1.12, 15.67], [5.7, 0.9, 15.67], [0.0, 7.05, 15.83], [2.85, 3.02, 15.83], [2.85, 4.93, 15.98], [5.7, 5.15, 15.98], [5.7, 2.02, 17.25], [2.85, 0.0, 17.25], [4.28, 5.04, 17.25], [1.43, 5.04, 17.25], [1.27, 6.95, 17.25], [1.58, 3.13, 17.25], [4.43, 6.95, 17.25], [4.12, 3.13, 17.25], [0.0, 5.15, 18.53], [2.85, 4.93, 18.53], [2.85, 3.02, 18.68], [0.0, 7.05, 18.68], [5.7, 0.9, 18.83], [2.85, 1.12, 18.83], [2.85, 6.05, 20.1], [0.0, 4.03, 20.1], [1.43, 1.01, 20.1], [4.28, 1.01, 20.1], [4.12, 2.91, 20.1], [4.43, 7.16, 20.1], [1.58, 2.91, 20.1], [1.27, 7.16, 20.1], [2.85, 1.12, 21.38], [0.0, 0.9, 21.38], [0.0, 7.05, 21.53], [2.85, 3.02, 21.53], [2.85, 4.93, 21.68], [0.0, 5.15, 21.68], [5.69, 2.01, 22.97], [2.86, 8.03, 22.96], [4.28, 5.05, 22.95], [1.42, 5.06, 22.95], [1.26, 6.95, 22.96], [1.57, 3.13, 22.93], [4.44, 6.94, 22.93], [4.13, 3.14, 22.92], [0.0, 5.14, 24.24], [2.84, 4.91, 24.21], [2.85, 3.02, 24.3], [5.68, 7.04, 24.46], [5.69, 0.95, 24.6], [2.85, 1.16, 24.49], [2.83, 6.06, 25.78], [5.68, 4.09, 25.85], [1.46, 0.97, 25.7], [4.26, 0.93, 25.81], [4.12, 2.91, 25.71], [4.32, 7.2, 25.66], [1.52, 2.88, 25.82], [1.31, 7.23, 25.76], [2.69, 1.13, 27.09], [2.93, 3.08, 27.0], [5.25, 4.79, 27.62], [2.16, 1.06, 46.45], [5.33, 4.88, 46.43], [0.92, 7.01, 45.51], [0.85, 2.97, 45.29], [4.03, 5.01, 45.28], [3.46, 1.02, 45.29], [3.72, 6.95, 45.35], [3.79, 2.93, 45.3], [5.05, 5.02, 43.79], [2.11, 4.9, 44.11], [2.43, 0.9, 43.82], [5.36, 0.91, 44.09], [3.73, 3.0, 42.55], [3.78, 7.07, 42.58], [0.86, 1.03, 42.59], [0.98, 5.09, 42.6], [0.87, 2.88, 42.58], [0.92, 6.93, 42.6], [2.32, 0.91, 41.2], [5.14, 0.9, 41.19], [5.16, 4.94, 41.18], [2.3, 4.93, 41.19], [0.91, 7.04, 39.82], [0.93, 3.06, 39.83], [3.79, 5.08, 39.84], [3.79, 1.05, 39.84], [3.74, 6.91, 39.81], [3.74, 2.88, 39.81], [5.17, 4.94, 38.43], [2.29, 4.93, 38.42], [2.31, 0.91, 38.41], [5.15, 0.9, 38.41], [3.76, 3.01, 37.05], [3.78, 7.09, 37.06], [0.94, 1.05, 37.07], [0.94, 5.08, 37.07], [0.89, 2.88, 37.04], [0.89, 6.91, 37.04], [2.32, 0.91, 35.66], [5.14, 0.9, 35.65], [5.16, 4.94, 35.63], [2.3, 4.93, 35.64], [0.91, 7.04, 34.28], [0.93, 3.06, 34.28], [3.79, 5.08, 34.29], [3.79, 1.05, 34.29], [3.74, 6.91, 34.26], [3.74, 2.88, 34.27], [5.13, 4.94, 32.93], [2.26, 4.96, 32.88], [2.3, 0.89, 32.84], [5.12, 0.89, 32.88], [3.71, 3.0, 31.53], [3.8, 7.02, 31.54], [0.97, 0.99, 31.53], [0.94, 5.12, 31.5], [0.87, 2.86, 31.52], [0.8, 6.96, 31.48], [2.22, 0.89, 30.04], [5.09, 0.98, 30.11], [5.06, 4.92, 30.23], [2.19, 4.98, 30.11], [0.9, 6.99, 28.44], [0.7, 2.99, 28.99], [3.85, 5.1, 28.76], [3.85, 0.89, 28.77], [3.76, 6.99, 28.81], [3.53, 2.93, 28.7], [2.55, 4.82, 27.31], [5.25, 1.09, 27.42]], "relaxed_positions_A": [[3.7, 4.55, 7.31], [3.01, 3.0, 7.64], [2.93, 1.2, 7.51], [2.95, 5.98, 8.51], [5.48, 4.13, 8.56], [1.57, 0.89, 8.79], [4.17, 0.88, 8.93], [4.21, 2.74, 8.97], [4.38, 7.2, 8.83], [1.48, 2.97, 8.57], [1.4, 7.17, 8.72], [2.78, 1.15, 10.13], [0.07, 0.91, 9.85], [0.06, 6.99, 10.0], [2.87, 3.04, 10.28], [2.86, 4.9, 10.26], [0.0, 5.12, 10.23], [0.01, 1.99, 11.51], [2.85, 7.97, 11.62], [4.29, 5.06, 11.55], [1.42, 5.05, 11.54], [1.26, 6.92, 11.54], [1.56, 3.14, 11.57], [4.46, 6.94, 11.56], [4.14, 3.13, 11.62], [5.7, 5.15, 12.82], [2.85, 4.93, 12.82], [2.85, 3.02, 12.98], [5.7, 7.05, 12.98], [0.0, 0.9, 13.13], [2.85, 1.12, 13.13], [2.85, 6.05, 14.4], [5.7, 4.03, 14.4], [1.43, 1.01, 14.4], [4.28, 1.01, 14.4], [4.12, 2.91, 14.4], [4.43, 7.16, 14.4], [1.58, 2.91, 14.4], [1.27, 7.16, 14.4], [2.85, 1.12, 15.67], [5.7, 0.9, 15.67], [0.0, 7.05, 15.83], [2.85, 3.02, 15.83], [2.85, 4.93, 15.98], [5.7, 5.15, 15.98], [5.7, 2.02, 17.25], [2.85, 0.0, 17.25], [4.28, 5.04, 17.25], [1.43, 5.04, 17.25], [1.27, 6.95, 17.25], [1.58, 3.13, 17.25], [4.43, 6.95, 17.25], [4.12, 3.13, 17.25], [0.0, 5.15, 18.53], [2.85, 4.93, 18.53], [2.85, 3.02, 18.68], [0.0, 7.05, 18.68], [5.7, 0.9, 18.83], [2.85, 1.12, 18.83], [2.85, 6.05, 20.1], [0.0, 4.03, 20.1], [1.43, 1.01, 20.1], [4.28, 1.01, 20.1], [4.12, 2.91, 20.1], [4.43, 7.16, 20.1], [1.58, 2.91, 20.1], [1.27, 7.16, 20.1], [2.85, 1.12, 21.38], [0.0, 0.9, 21.38], [0.0, 7.05, 21.53], [2.85, 3.02, 21.53], [2.85, 4.93, 21.68], [0.0, 5.15, 21.68], [5.7, 2.0, 22.97], [2.86, 8.04, 22.96], [4.28, 5.05, 22.95], [1.42, 5.05, 22.96], [1.26, 6.95, 22.97], [1.57, 3.13, 22.95], [4.44, 6.94, 22.94], [4.13, 3.14, 22.93], [0.0, 5.14, 24.25], [2.85, 4.91, 24.23], [2.86, 3.02, 24.31], [5.68, 7.03, 24.47], [5.71, 0.95, 24.62], [2.86, 1.16, 24.5], [2.85, 6.06, 25.8], [5.69, 4.09, 25.87], [1.48, 0.96, 25.7], [4.28, 0.93, 25.83], [4.13, 2.91, 25.73], [4.33, 7.2, 25.68], [1.52, 2.88, 25.85], [1.31, 7.22, 25.78], [2.69, 1.12, 27.12], [2.93, 3.08, 27.02], [5.25, 4.79, 27.65], [2.1, 1.05, 46.42], [5.26, 4.87, 46.42], [0.84, 6.99, 45.52], [0.8, 2.96, 45.32], [3.96, 4.98, 45.27], [3.41, 0.98, 45.27], [3.68, 6.97, 45.34], [3.71, 2.93, 45.29], [4.97, 5.02, 43.77], [2.03, 4.91, 44.17], [2.41, 0.88, 43.77], [5.33, 0.93, 44.15], [3.68, 2.98, 42.55], [3.71, 7.03, 42.57], [0.74, 1.02, 42.62], [0.94, 5.08, 42.63], [0.82, 2.89, 42.6], [0.87, 6.94, 42.63], [2.24, 0.94, 41.12], [5.06, 0.87, 41.31], [5.16, 4.93, 41.13], [2.3, 4.96, 41.31], [0.86, 7.02, 39.83], [0.85, 3.03, 39.84], [3.8, 5.07, 39.82], [3.64, 1.03, 39.83], [3.69, 6.93, 39.83], [3.7, 2.89, 39.82], [5.05, 4.96, 38.42], [2.19, 4.91, 38.5], [2.34, 0.89, 38.39], [5.18, 0.91, 38.47], [3.71, 2.99, 37.07], [3.76, 7.07, 37.07], [0.87, 1.04, 37.08], [0.93, 5.06, 37.07], [0.84, 2.89, 37.09], [0.84, 6.92, 37.07], [2.24, 0.92, 35.66], [5.09, 0.91, 35.71], [5.1, 4.92, 35.68], [2.23, 4.92, 35.71], [0.89, 7.02, 34.32], [0.91, 3.04, 34.29], [3.8, 5.07, 34.31], [3.77, 1.02, 34.32], [3.7, 6.93, 34.34], [3.66, 2.88, 34.29], [5.09, 4.95, 32.97], [2.23, 4.97, 32.92], [2.29, 0.85, 32.86], [5.1, 0.89, 32.94], [3.7, 2.99, 31.56], [3.79, 7.03, 31.57], [0.96, 0.98, 31.54], [0.93, 5.11, 31.51], [0.86, 2.86, 31.57], [0.77, 6.96, 31.51], [2.19, 0.89, 30.07], [5.07, 0.99, 30.15], [5.05, 4.9, 30.27], [2.18, 4.98, 30.14], [0.91, 6.98, 28.44], [0.7, 2.98, 29.02], [3.85, 5.09, 28.78], [3.85, 0.88, 28.78], [3.76, 6.99, 28.85], [3.51, 2.93, 28.73], [2.54, 4.83, 27.34], [5.24, 1.08, 27.46]], "largest_force_eV_per_A": 0.044}, "notes_on_the_results": {"warnings": ["MgAl₂O₄'s bare levels, and so the dipole, are those of its partly filled plane, and may be far from a real surface's. So may the line-up, where the crystals hardly bond.", "BaSrTi₂O₆'s bare levels, and so the dipole, are those of its partly filled plane, and may be far from a real surface's. So may the line-up, where the crystals hardly bond.", "The joined cell has rearranged, moving an atom of O in MgAl₂O₄ by 2.4 Å, and another search could end elsewhere.", "The crystals have begun to react or mix, and the values include that. These atoms have lost at least half of their shortest bonds to their own crystal, and are bonded to the other: 1 O of MgAl₂O₄ (from Al to Ti).", "The film is thin, and has vacuum above it, so one under an electrode could keep more polarisation. Where the cell is wide enough, it may have lost its field by splitting into columns that are polarised in opposite directions, in a pattern that depends on the cell and can differ between the joined cell and the film alone. The comparison with measurements had nearly rigid films, and doesn't test a freed one."]}, "run_times": ["structure search with the learned potential PET-MAD and D3 (168 atoms): 883 s on 16 vCPUs (AMD EPYC).", "r²SCAN+rVV10 potentials and edges of a bulk crystal in our DFT code, 2 runs (10 to 14 atoms): 4 to 10 s each on 16 vCPUs (AMD EPYC).", "HSE06 band edges of a bulk crystal in our DFT code, 2 runs (10 to 14 atoms): 11 s each on 16 vCPUs (AMD EPYC, Intel Xeon).", "r²SCAN+rVV10 relaxation of a slab in our DFT code, 3 runs (70 to 168 atoms): 55 to 280 s each on 16 vCPUs (AMD EPYC).", "r²SCAN+rVV10 single point of a slab in our DFT code, 3 runs (70 to 168 atoms): 36 to 146 s each on 16 vCPUs (AMD EPYC, Intel Xeon).", "r²SCAN+rVV10 single point of a slab in our DFT code, 2 runs (168 atoms): 320 to 552 s each on 16 vCPUs (Intel Xeon).", "r²SCAN+rVV10 single point of a slab in our DFT code, 3 runs (70 to 98 atoms): 51 to 140 s each on 8 vCPUs (AMD EPYC, Intel Xeon).", "potentials and band edges of a bulk crystal in our DFT code, in r²SCAN+rVV10, 2 runs (10 to 14 atoms): 9 s each on 16 vCPUs (AMD EPYC).", "r²SCAN+rVV10 relaxation of a slab in our DFT code, by its own optimiser, 2 runs (70 to 168 atoms): 28 to 327 s each on 32 vCPUs (AMD EPYC, Intel Xeon).", "HSE06 band edges of MgAl₂O₄, at listed points and over the zone, in our DFT code (14 atoms): 17 s on 16 vCPUs (AMD EPYC).", "HSE06 band edges of BaSrTi₂O₆, at listed points and over the zone, in our DFT code (10 atoms): 16 s on 16 vCPUs (AMD EPYC)."]}